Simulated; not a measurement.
{"property": "segregation of a dopant, solute or vacancy to a planar fault", "host": "SiC", "host_structure": "zinc-blende", "fault": "intrinsic stacking fault on (1 1 1)", "guest": "Ga on a site of Si, at a charge of −1", "series": ["Guests on sites of Si at the intrinsic stacking fault on (1 1 1) in zinc-blende SiC"], "definition": "A segregation energy is that of the cell with the guest at a site, less that with it at the reference, 12.9 Å from the fault's middle. A negative one means that the fault binds the guest. The cell has a uniform background of opposite charge, and no free carriers. The record is for this charge alone, which needn't be the stable one. The fault is polar: in r²SCAN an electron's potential energy steps by +0.244 eV across it, as the height rises towards the cation face. So a negative guest lies 0.244 eV higher anywhere above the fault, until free carriers screen the step. Its energies are shifted to count from the crystal on the other side, with the repeated cell's own field taken out. Every method takes r²SCAN's step, so they agree more than they otherwise would. ", "method": "r²SCAN in VASP 6.6.1, with plane waves and PAW, in a fixed periodic cell of 264 sites, in which the faults lie 28 Å apart and the guest 10.7 Å from its images. The learned potential PET-MAD, which knows no charge, relaxed 24 starts, with the guest or its neighbours pushed off each site. r²SCAN relaxed every atom, from each ideal site, shaken and without symmetry. It took the PAW files C, Si and Ga_d, and our own optimiser moved the atoms. Any Bader charges are critic2's, on VASP's grid, and any moments are within the PAW spheres. The plane waves had a cutoff of 500 eV, with Gaussian smearing of 0.01 eV, and energies are taken to zero width. The k-mesh was 2×2×1, shifted off Γ. Each final structure was run with and without spin, unless it had closed shells and a gap of over 0.4 eV, and the lower state kept. HSE06 and PBEsol repeated the main sites as single points on r²SCAN's structures, at 500 and 500 eV. The structures were scaled by 1.001 for PBEsol, which brings the pure host to that functional's own volume. HSE06 began from r²SCAN's spin, at the one k-point (¼, ¼, ¼) and with a coarser grid for the orbitals, and its energies add r²SCAN's change from those to its own mesh and grid. There is no spin–orbit coupling, and no vibration or temperature. Neighbours are listed out to 2.30 Å, or to 1.22 times the nearest one's distance if that is more. The clean fault's and the perfect crystal's values are from smaller cells, with their own meshes and cutoffs. VASP's warning BRMIX is harmless where it comes from starting a charged cell with neutral atoms' densities.", "known_errors": "No segregation energy has been checked against a measurement. Wider or longer cells moved ten guests' energies by 0.003 eV (3%) on average, and at most by 0.019. A search with about three times the starts, and harder shakes, changed one of 32 cases drawn at random by over 0.01 eV: an interstitial H, by 0.08. None of those guests had a lone pair. Any checks and tests that are quoted were made in another program, our DFT code, on like cells. On 33 cases in semiconductors, the two programs' segregation energies differed on average by 0.005 eV (2%) in r²SCAN and 0.004 (2%) in HSE06, and at most by 0.04 of 1.5 eV.", "segregation_energy_on_the_site_nearest_the_fault's_middle_eV": {"r2SCAN": 0.078, "HSE06": 0.075, "PBEsol": 0.082}, "agreement": "The methods agree on the sign. They span 0.007, or 9% of their mean size.", "lowest_site_near_the_fault": {"height_ang": -2.21, "segregation_energy_eV": {"r2SCAN": -0.028, "HSE06": -0.035, "PBEsol": -0.028}}, "sites": [{"height_ang": 0.32, "segregation_energy_eV": {"r2SCAN": 0.078, "HSE06": 0.075, "PBEsol": 0.082}, "r2SCAN": {"without_the_guest": {"stacking": "hexagonal", "neighbours_ang": "3 C at 1.886, 1 C at 1.891"}, "neighbours_ang": "4 C at 2.000", "move_off_the_site_ang": 0.01, "bader_charge_e": 1.3, "gap_on_a_mesh_that_misses_the_band_edges_eV": 1.73}}, {"height_ang": -2.21, "segregation_energy_eV": {"r2SCAN": -0.028, "HSE06": -0.035, "PBEsol": -0.028}, "r2SCAN": {"without_the_guest": {"stacking": "hexagonal", "neighbours_ang": "4 C at 1.888"}, "neighbours_ang": "3 C at 1.997, 1 C at 2.004", "move_off_the_site_ang": 0.0, "bader_charge_e": 1.3, "gap_on_a_mesh_that_misses_the_band_edges_eV": 1.83}}, {"height_ang": 2.83, "segregation_energy_eV": {"r2SCAN": 0.224}, "r2SCAN": {"without_the_guest": {"stacking": "cubic", "neighbours_ang": "4 C at 1.885"}, "neighbours_ang": "4 C at 1.999", "move_off_the_site_ang": 0.01, "bader_charge_e": 1.3, "gap_on_a_mesh_that_misses_the_band_edges_eV": 1.68}}, {"height_ang": -4.73, "segregation_energy_eV": {"r2SCAN": -0.01}, "r2SCAN": {"without_the_guest": {"stacking": "cubic", "neighbours_ang": "4 C at 1.885"}, "neighbours_ang": "3 C at 1.995, 1 C at 2.003", "move_off_the_site_ang": 0.0, "bader_charge_e": 1.3, "gap_on_a_mesh_that_misses_the_band_edges_eV": 1.91}}, {"height_ang": -12.27, "segregation_energy_eV": {"r2SCAN": -0.001}, "r2SCAN": {"without_the_guest": {"stacking": "cubic", "neighbours_ang": "4 C at 1.885"}, "neighbours_ang": "3 C at 1.995, 1 C at 2.003", "move_off_the_site_ang": 0.0, "bader_charge_e": 1.3, "gap_on_a_mesh_that_misses_the_band_edges_eV": 1.99}}, {"height_ang": 12.89, "role": "the reference", "stands_at_eV": 0.244, "r2SCAN": {"without_the_guest": {"stacking": "cubic", "neighbours_ang": "4 C at 1.885"}, "neighbours_ang": "3 C at 1.995, 1 C at 2.002", "move_off_the_site_ang": 0.0, "bader_charge_e": 1.3, "gap_on_a_mesh_that_misses_the_band_edges_eV": 1.92}}], "clean_fault_r2SCAN": {"energy_mJ_per_m2": 17.3, "expansion_along_the_normal_ang": 0.017, "volume_for_each_site_ang3": 10.32}, "perfect_crystal_r2SCAN": {"space_group": "F-43m (216)", "unstrained_cell_to_which_the_indices_refer": {"a_ang": 4.354, "b_ang": 4.354, "c_ang": 4.354, "alpha": 90.0, "beta": 90.0, "gamma": 90.0}, "bulk_modulus_at_fixed_shape_and_sites_GPa": 228, "unstrained_gap_on_its_own_denser_mesh_eV": 1.73}, "structures_r2SCAN": {"about": "The atoms are those nearest the guest, in Å from it, with z along the fault's normal.", "cell_ang": [[9.236, -5.333, 0.0], [0.0, 10.665, 0.0], [0.0, 0.0, 27.668]], "at_a_height_of_0.32_ang": ["Ga 0.000 0.000 0.000", "C 0.000 0.000 1.999", "C -1.630 -0.941 -0.679", "C 0.000 1.882 -0.678", "C 1.630 -0.941 -0.678", "Si -1.532 -0.885 2.519", "Si 0.000 1.770 2.519", "Si 1.533 -0.884 2.519", "Si 1.528 2.677 -0.021", "Si 3.082 -0.015 -0.021", "Si -1.554 -2.662 -0.022", "Si 1.554 -2.662 -0.021", "Si -3.082 -0.015 -0.022", "Si -1.528 2.677 -0.021", "Si -1.550 -0.895 -2.525", "Si 0.000 1.791 -2.525", "Si 1.551 -0.895 -2.525", "C 0.000 0.000 -3.158"], "at_the_reference": ["Ga 0.000 0.000 0.000", "C 1.630 0.940 -0.664", "C 0.001 -1.882 -0.664", "C -1.630 0.941 -0.664", "C 0.000 0.000 2.002", "Si 0.000 -1.793 -2.506", "Si -1.552 0.896 -2.506", "Si 1.553 0.896 -2.506", "Si 1.554 2.662 -0.010", "Si -1.531 -0.884 2.525", "Si -1.528 -2.677 -0.010", "Si 1.531 -0.884 2.525", "Si -3.082 0.014 -0.010", "Si 0.000 1.767 2.525", "Si -1.553 2.662 -0.010", "Si 3.083 0.014 -0.010", "Si 1.529 -2.677 -0.010"]}, "run_times": ["r²SCAN relaxation of the perfect crystal, in VASP (2 atoms): 102 s on 16 vCPUs (AMD EPYC).", "r²SCAN relaxation of a fault, with single points of it and of the perfect crystal, in VASP, 2 runs (22 to 40 atoms): 481 to 1,114 s each on 32 vCPUs (AMD EPYC).", "a search of a guest's sites and forms on the learned potential PET-MAD (264 atoms): 175 s on 16 vCPUs (AMD EPYC).", "r²SCAN runs of the wide cell without a guest, in VASP, 2 runs (264 atoms): 792 to 3,918 s each on 32 vCPUs (AMD EPYC, Intel Xeon).", "r²SCAN relaxation and single point of a guest at one site, in VASP, 6 runs (264 atoms): 5,682 to 7,068 s each on 32 vCPUs (AMD EPYC).", "HSE06 single points on r²SCAN's structures, in VASP, 3 runs (264 atoms): 2,177 to 2,637 s each on 32 vCPUs (AMD EPYC).", "PBEsol search for the perfect crystal's volume, in VASP (2 atoms): 15 s on 16 vCPUs (AMD EPYC).", "PBEsol single points on r²SCAN's structures, in VASP, 3 runs (264 atoms): 380 to 415 s each on 32 vCPUs (AMD EPYC)."]}